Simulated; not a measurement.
{"title": "Cl dissolved in Hf, between its sites and at its vacancies", "series": ["Cl in elemental metals, at vacancies", "Cl in elemental metals, between the sites", "Light impurities in Hf, at vacancies", "Light impurities in Hf, between the sites"], "method": "Plane-wave PAW DFT in VASP 6.6.1, in a neutral periodic cell of the ideal crystal, of fixed size, with no spin–orbit coupling. The supercells have no spin, though PBEsol tested the guest's main structures for a moment. The learned potentials PET-MAD-S 1.6 and PET-OMat-S 1.0 proposed structures and shaped the optimiser's steps, and give none of the values. r²SCAN relaxed them with quicker settings: a coarse 2×2×2 k-mesh, a smearing of 0.2 eV, a cutoff of 400 eV, and softer PAW datasets, some with fewer semicore shells. Those also gave the guest's force constants, by central differences with the host held still. Its final energies are single points at 500 eV, with the recommended or harder datasets, on a 5×5×4 mesh in the coarse mesh's density (Harris's energy), extrapolated from a smearing of 0.1 eV to none. For those each structure was given any symmetry that it had within 0.1 Å, and stretched to those datasets' lattice, which was relaxed at 800 eV. r²SCAN+rVV10, PBEsol and RPBE gave single points at those structures on the coarse mesh, stretched to each one's own lattice (for r²SCAN+rVV10 only to first order, by the pressure), and take r²SCAN's correction for the mesh and its force constants. Each relaxed its own gases and elements.", "search": "Each potential relaxed the guest from starts all over the crystal and within 2.8 Å of each vacancy, and shook the lowest forms. r²SCAN screened the unlike low ones by single points, and relaxed the likeliest. A lower form can be missed, and the guest meets no other defect or guest. Twenty random cases were searched again, harder and from another seed but with the same potentials. They gave no lower interstitial, and one trap that was 0.04 eV lower. ", "definitions": "A solution energy is that of putting one guest atom in the crystal, in the lowest form found, and is positive where that costs energy. It's static unless it has the zero-point energies, of the guest and the gas alone. At a vacancy the guest may take the empty site or lie beside it, and the removed atom joins the host. A binding energy is that gained when an interstitial guest meets a vacancy that is already there. A solubility is the guests per host atom in equilibrium with 1 bar of each named gas, for an ideal gas and guests that don't meet. Above about −2 it only says how far the guest's activity must fall for the solution to be dilute, and any compound that the guest forms with the host would cap it. Values at a temperature count the guest's own harmonic vibrations and its equivalent places, but not the host's vibrations, expansion, melting or changes of phase, which can be worth a decade or two. A relaxation volume is the defect's swelling of the crystal at a fixed shape: the rise in the cell's pressure times its volume, over the bulk modulus for an even scaling of the perfect crystal. A free crystal's can differ much where the crystal is anisotropic or its atoms shift under pressure, and a small one even in sign. The strain energy is roughly what the even swelling would release, and hasn't been taken off.", "known_errors": "We found no sound measurement for this sort of guest and host, so these values are unchecked. In tests, a still finer mesh moved solution and binding energies by up to 0.07 eV (6%) in eight cases, harder datasets at 600 eV by up to 0.04 eV (1%) in six, and a self-consistent density moved five solution energies by up to 0.03 eV (1%). Seventeen metals' vacancies were within 3% of a second program's. The fine mesh's own correction can be 0.6 eV (20 to 60%), so the other methods, which borrow it, aren't wholly independent. The cell's size wasn't tested. Relaxation volumes come from the coarse mesh, and were up to 12% off for five interstitials, and probably about 20% for copper's vacancy, though one doubtful test gave 50%.", "host": {"name": "Hf", "structure": "hexagonal close-packed", "space_group": "P6_3/mmc (194)", "r²SCAN lattice constants, Å": [3.193, 3.193, 5.037], "r²SCAN bulk modulus, under a uniform stretch with no relaxation, GPa": 114, "supercell": "96 sites, about 13 Å or more from their images"}, "forms": {"as an interstitial": {"solution energy, eV": {"from Cl₂ gas": {"static": {"r²SCAN": -0.78, "r²SCAN+rVV10": -0.96, "PBEsol": -0.74, "RPBE": -0.06}, "with zero-point energies": {"r²SCAN": -0.74, "r²SCAN+rVV10": -0.91, "PBEsol": -0.69, "RPBE": -0.01}}, "from HCl, leaving H₂": {"static": {"r²SCAN": 0.19, "r²SCAN+rVV10": 0.01, "PBEsol": 0.2, "RPBE": 0.85}, "with zero-point energies": {"r²SCAN": 0.21, "r²SCAN+rVV10": 0.03, "PBEsol": 0.22, "RPBE": 0.87}}}, "agreement": "r²SCAN, r²SCAN+rVV10, PBEsol and RPBE put the static solution energy from Cl₂ gas from -0.96 to -0.06 eV, a spread of 115% of r²SCAN's value.", "log₁₀ of the solubility in this form": {"under Cl₂": {"100 °C": {"r²SCAN": 5.1, "r²SCAN+rVV10": 7.5, "PBEsol": 4.5, "RPBE": -4.7}, "400 °C": {"r²SCAN": 0.7, "r²SCAN+rVV10": 2.0, "PBEsol": 0.3, "RPBE": -4.8}, "800 °C": {"r²SCAN": -1.4, "r²SCAN+rVV10": -0.5, "PBEsol": -1.6, "RPBE": -4.8}}, "under HCl and H₂": {"100 °C": {"r²SCAN": -8.2, "r²SCAN+rVV10": -5.7, "PBEsol": -8.3, "RPBE": -17.1}, "400 °C": {"r²SCAN": -6.9, "r²SCAN+rVV10": -5.6, "PBEsol": -7.0, "RPBE": -11.9}, "800 °C": {"r²SCAN": -6.2, "r²SCAN+rVV10": -5.4, "PBEsol": -6.3, "RPBE": -9.4}}}, "r²SCAN's lowest form": {"form": "The guest lies 2.23 Å from the nearest site, which is one of Hf.", "guest's nearest atoms' distances, Å": {"Hf": [2.43, 2.43, 2.43, 2.43, 2.43, 2.43]}, "guest's Bader charge, e": -1.37, "guest's Bader volume, Å³": 16.6, "quanta of the guest's vibrations, meV": [42, 42, 44], "relaxation volume, Å³": 17.9, "strain energy of the fixed cell, eV": 0.05, "atoms around the guest (x y z from it, Å)": "Hf 0.00 1.98 -1.41; Hf -1.71 -0.99 -1.41; Hf 1.71 -0.99 -1.41; Hf -1.71 0.99 1.41; Hf 1.71 0.99 1.41; Hf 0.00 -1.98 1.41; Hf -3.21 1.85 -1.27; Hf 3.21 1.85 -1.27"}}, "at a vacancy": {"lone vacancy's formation energy, eV": {"r²SCAN": 2.55, "r²SCAN+rVV10": 2.66, "PBEsol": 2.36, "RPBE": 2.25}, "solution energy, with the making of the vacancy, eV": {"from Cl₂ gas": {"static": {"r²SCAN": 0.64, "r²SCAN+rVV10": 0.56, "PBEsol": 0.55, "RPBE": 1.04}, "with zero-point energies": {"r²SCAN": 0.68, "r²SCAN+rVV10": 0.59, "PBEsol": 0.59, "RPBE": 1.08}}, "from HCl, leaving H₂": {"static": {"r²SCAN": 1.62, "r²SCAN+rVV10": 1.53, "PBEsol": 1.49, "RPBE": 1.95}, "with zero-point energies": {"r²SCAN": 1.62, "r²SCAN+rVV10": 1.53, "PBEsol": 1.49, "RPBE": 1.96}}}, "binding energy, eV": {"static": {"r²SCAN": 1.13, "r²SCAN+rVV10": 1.15, "PBEsol": 1.07, "RPBE": 1.15}, "with zero-point energies": {"r²SCAN": 1.14, "r²SCAN+rVV10": 1.16, "PBEsol": 1.09, "RPBE": 1.17}}, "agreement": "r²SCAN, r²SCAN+rVV10, PBEsol and RPBE put the static binding energy from 1.07 to 1.15 eV, a spread of 7% of r²SCAN's value.", "log₁₀ of the vacancies per host atom that would trap half of the guests": {"100 °C": {"r²SCAN": -16.4, "r²SCAN+rVV10": -16.7, "PBEsol": -15.7, "RPBE": -16.8}, "400 °C": {"r²SCAN": -9.6, "r²SCAN+rVV10": -9.8, "PBEsol": -9.2, "RPBE": -9.8}, "800 °C": {"r²SCAN": -6.5, "r²SCAN+rVV10": -6.6, "PBEsol": -6.2, "RPBE": -6.6}}, "log₁₀ of the solubility in this form, with vacancies in equilibrium": {"under Cl₂": {"100 °C": {"r²SCAN": -12.9, "r²SCAN+rVV10": -11.8, "PBEsol": -11.7, "RPBE": -18.3}, "400 °C": {"r²SCAN": -8.8, "r²SCAN+rVV10": -8.2, "PBEsol": -8.1, "RPBE": -11.8}, "800 °C": {"r²SCAN": -6.9, "r²SCAN+rVV10": -6.5, "PBEsol": -6.4, "RPBE": -8.7}}, "under HCl and H₂": {"100 °C": {"r²SCAN": -26.2, "r²SCAN+rVV10": -25.0, "PBEsol": -24.5, "RPBE": -30.7}, "400 °C": {"r²SCAN": -16.4, "r²SCAN+rVV10": -15.7, "PBEsol": -15.4, "RPBE": -18.9}, "800 °C": {"r²SCAN": -11.7, "r²SCAN+rVV10": -11.3, "PBEsol": -11.1, "RPBE": -13.3}}}, "in r²SCAN": {"form": "The guest lies 1.69 Å from the nearest site, which is one of Hf. Site with no atom of its own within 0.7 Å: Hf (1.7 Å from the guest).", "guest's nearest atoms' distances, Å": {"Hf": [2.47, 2.47, 2.51, 2.51, 2.75]}, "guest's Bader charge, e": -1.07, "guest's Bader volume, Å³": 19.6, "quanta of the guest's vibrations, meV": [19, 37, 40], "relaxation volume, Å³": 5.6, "strain energy of the fixed cell, eV": 0.01, "atoms around the guest (x y z from it, Å)": "Hf 0.41 -1.76 1.68; Hf -1.32 1.23 1.68; Hf 2.14 -0.70 -1.11; Hf 0.46 2.20 -1.11; Hf 1.96 1.13 1.55; Hf -2.81 -1.62 1.56; Hf -2.83 2.10 -1.01; Hf 0.40 -3.50 -1.01"}}}, "run_times": ["a perfect crystal, relaxed in r²SCAN in VASP, 3 runs (2 atoms): 111 to 262 s each on 32 vCPUs (AMD EPYC).", "a perfect crystal, relaxed in PBEsol in VASP, 2 runs (2 atoms): 123 to 167 s each on 32 vCPUs (AMD EPYC).", "a perfect crystal, relaxed in RPBE in VASP, 2 runs (2 atoms): 101 to 115 s each on 32 vCPUs (AMD EPYC).", "a perfect crystal, relaxed in r²SCAN+rVV10 in VASP, 2 runs (2 atoms): 176 to 178 s each on 32 vCPUs (AMD EPYC).", "a reference gas, relaxed in r²SCAN in VASP, with its vibrations, 3 runs (2 atoms): 197 to 272 s each on 16 vCPUs (AMD EPYC).", "a reference gas, relaxed in PBEsol in VASP, with its vibrations, 3 runs (2 atoms): 118 to 195 s each on 16 vCPUs (AMD EPYC).", "a reference gas, relaxed in RPBE in VASP, with its vibrations, 3 runs (2 atoms): 90 to 118 s each on 16 vCPUs (AMD EPYC).", "a reference gas, relaxed in r²SCAN+rVV10 in VASP, with its vibrations, 3 runs (2 atoms): 550 to 918 s each on 16 vCPUs (AMD EPYC).", "single points in r²SCAN and r²SCAN+rVV10 in VASP, with Bader charges by critic2, and r²SCAN's levels on the fine mesh, 6 runs (95 to 97 atoms): 4,437 to 13,834 s each on 32 vCPUs (AMD EPYC, Intel Xeon).", "a PBEsol single point in VASP, on the coarse mesh, 6 runs (95 to 97 atoms): 1,109 to 1,921 s each on 16 vCPUs (AMD EPYC, Intel Xeon).", "a RPBE single point in VASP, on the coarse mesh, 6 runs (95 to 97 atoms): 1,551 to 2,586 s each on 16 vCPUs (AMD EPYC, Intel Xeon).", "a search for forms and paths with the learned potential PET-MAD-S 1.6, which only proposes structures (97 atoms): 412 s on 8 vCPUs (Intel Xeon).", "a search for forms and paths with the learned potential PET-OMat-S 1.0, which only proposes structures (97 atoms): 297 s on 8 vCPUs (Intel Xeon).", "the choice of the next runs, with any further paths from the learned potential PET-MAD-S 1.6, 3 runs: 2 s each on 4 vCPUs (AMD EPYC, Intel Xeon).", "a r²SCAN single point in VASP, to screen a proposed structure, 12 runs (95 to 97 atoms): 787 to 7,939 s each on 16 vCPUs (AMD EPYC, Intel Xeon).", "a r²SCAN relaxation in VASP, with the guest's force constants, 4 runs (96 to 97 atoms): 3,242 to 5,127 s each on 32 vCPUs (AMD EPYC, Intel Xeon).", "a r²SCAN search for a saddle in VASP, with the guest's force constants and a descent to its ends, 2 runs (97 atoms): 10,438 to 10,905 s each on 32 vCPUs (AMD EPYC).", "PBEsol single points in VASP, with and without spin, 3 runs (96 to 97 atoms): 2,997 to 3,897 s each on 16 vCPUs (AMD EPYC).", "a search for single sites' forms with the learned potential PET-MAD-S 1.6, which only proposes structures (95 atoms): 91 s on 4 vCPUs (AMD EPYC).", "a search for single sites' forms with the learned potential PET-OMat-S 1.0, which only proposes structures (95 atoms): 78 s on 4 vCPUs (AMD EPYC).", "a r²SCAN relaxation in VASP (95 atoms): 1,118 s on 32 vCPUs (AMD EPYC).", "a search for the guest's forms at a vacancy with the learned potential PET-MAD-S 1.6, which only proposes structures (96 atoms): 132 s on 8 vCPUs (AMD EPYC).", "a search for the guest's forms at a vacancy with the learned potential PET-OMat-S 1.0, which only proposes structures (96 atoms): 83 s on 8 vCPUs (Intel Xeon)."]}